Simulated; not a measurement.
{"formula": "FrZn4P3", "space_group": "P4/mmm", "property": "Bader charges", "method": {"name": "r²SCAN, with Bader's analysis of the density", "program": "our DFT code", "known_error": "In our tests on over 100 crystals, our DFT code's and VASP's mean charges of an element differed by 0.01 e in the median, and by about 0.3 e at most, in perchlorates, where our DFT code's match a calculation with all the electrons."}, "notes": ["Sites are numbered by element in the order of the structure's list, and are given only where an element's atoms differ by 0.05 e or more.", "A Bader charge is not an oxidation state: in a salt it's usually smaller, and in an alloy it also counts how the atoms share the space.", "Our own script averages the atoms' charges, and gives any maximum of the density on a bond between two like atoms of a non-metal or metalloid to those atoms.", "The values leave out spin–orbit coupling.", "The remaining notes are on the crystal's structure and ground state.", "Rough estimates, from structures that learned potentials relaxed, put some other structures of this formula higher, and DFT didn't calculate them.", "Nearly all the compounds of Fr from which the hull is built are copies of like elements' compounds, so a missing competing phase is likelier than usual."], "caution": "The crystal's structure or ground state is in some doubt; see the notes after the results.", "structure": {"cell": {"a": 4.069, "c": 10.559}, "sites": [["Fr", "1a", 0, 0, 0], ["Zn", "4i", 0, 0.5, 0.3514], ["P", "1b", 0, 0, 0.5], ["P", "2h", 0.5, 0.5, 0.2316]], "relaxed_in": "r²SCAN", "starting_structure": "a guess, made by putting other elements into another crystal's structure, with its cell estimated from like compounds, by learned potentials and a fit to DFT's volumes"}, "values": {"mean_charges_e": {"Fr": 0.78, "Zn": 0.65, "P": -1.13}, "charges_of_unlike_sites_e": {"P1": -1.2, "P2": -1.1}, "mean_basin_volumes_Å3": {"Fr": 38.8, "Zn": 13.8, "P": 26.9}}, "ground_state": {"method": "r²SCAN", "program": "our DFT code", "energy_above_hull_meV_per_atom": 0, "magnetic_order": "none"}, "notes_on_the_results": {"notes": ["The remaining notes are on the crystal's structure and ground state.", "In r²SCAN, a gap as narrow as this crystal's is often half the real one, or less."]}, "run_times": {"this_property": ["Our DFT code, r²SCAN single point with Bader charges (8 atoms, 256 k-points): 11 s on 4 vCPUs (AMD EPYC)."]}}